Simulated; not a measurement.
{"formula": "Cs3WH8", "space_group": "I-42m", "property": "band gap", "method": {"name": "HSE06, without phonons or spin–orbit coupling", "program": "dft", "known_error": "We have no test on such magnets, and in our tests on 44 magnetic insulators of 3d metals HSE06 missed the measured gap by 0.7 eV on average."}, "notes": ["Whether the gap is direct is judged in the zone of the magnetic cell, which is twice as large as the crystal's primitive cell and folds its bands.", "Spin–orbit coupling, which is left out, may change this gap.", "An atomic sphere holds only a third to three quarters of a 4d or 5d ion's spin.", "The remaining notes are on the crystal's structure and ground state.", "r²SCAN can choose the wrong magnetic order, or give one to a crystal that really has none."], "values": {"band_gap_eV": 2.46, "gap_type": "indirect", "least_direct_gap_eV": 2.54, "band_gap_with_spin_orbit_eV": null, "sizes_of_the_largest_moments_within_atomic_spheres_μB": {"W": 0.29}}, "structure": {"cell": {"a": 6.94, "c": 8.749}, "sites": [["Cs", "2a", 0, 0, 0], ["Cs", "4d", 0, 0.5, 0.25], ["W", "2b", 0, 0, 0.5], ["H", "8i", 0.1005, 0.1005, 0.3331], ["H", "8i", 0.1787, 0.1787, 0.5535]], "relaxed_in": "r²SCAN", "starting_structure": "a guess, made by putting other elements into another crystal's structure, and relaxing or resizing it with learned potentials"}, "ground_state": {"method": "r²SCAN", "program": "dft", "energy_above_hull_meV_per_atom": 0, "band_gap_eV": 1.68, "band_gap_with_spin_orbit_eV": 1.66, "magnetic_order": "antiferromagnetic"}, "notes_on_the_results": {"notes": ["HSE06 with spin–orbit coupling isn't set up here for magnets. The change that the coupling makes in r²SCAN would leave a gap of 2.44 eV, but what it does to this partly filled shell there needn't hold in HSE06."]}, "run_times": {"this_property": ["HSE06 single point with band energies (24 atoms, 3×3×3 k-mesh, bands at 5 k-points, spin-polarised): 62 s on 16 vCPUs (Intel Xeon)."]}}